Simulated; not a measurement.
{"formula": "NbMoTe4", "space_group": "Pm", "property": "magnetic ground state among collinear orders", "method": {"name": "r²SCAN+rVV10", "program": "dft", "known_error": "On metals with no moment on V to Ni or in an f shell in our tests, it told rightly whether a magnet has a net moment or is an antiferromagnet in 4 of 7, gave moments to 7 of 18 that have no magnetic order, and made weak magnets' moments several times too large. Its competing phases and elements may have used any of our builds. Put on one zero, their energies agreed within 0.13 meV per atom in nine of ten, but about one magnetic run in fifty ended in another state."}, "notes": ["The moments are spins alone, and a site's is that within a sphere whose radius is about 0.4 of its atom's shortest bond.", "The values with spin–orbit coupling rest on a further run, with no atom moved and the spins started along c. All the others leave it out."], "caution": "Some of these results are doubtful; see the notes after them.", "structure": {"cell": {"a": 6.291, "b": 3.639, "c": 7.187, "beta": 107.16}, "sites": [["Nb", "1a", 0, 0, 0], ["Mo", "1b", 0.4748, 0.5, -0.001], ["Te", "1a", 0.5656, 0, 0.7465], ["Te", "1a", 0.7352, 0, 0.2517], ["Te", "1b", 0.0655, 0.5, 0.7292], ["Te", "1b", 0.2481, 0.5, 0.2685]], "relaxed_in": "r²SCAN+rVV10", "starting_structure": "a guess, made by putting other elements into another crystal's structure, and relaxing or resizing it with learned potentials"}, "values": {"magnetic_order": "antiferromagnetic", "kind_of_order_is_decided_in_this_method": true, "net_moment_μB_per_formula_unit": 0.0, "site_moments_μB": {"Mo": [0.39, -0.39]}, "with_spin_orbit": {"sizes_of_spin_moments_μB": {"Mo": 0.39}}, "without_it_on_the_same_k_points": {"sizes_of_spin_moments_μB": {"Mo": 0.4}}, "list_of_orders": [{"order": "spins opposed in all of the Mo–Mo pairs at 3.64 Å and half at 7.16 Å", "energy_meV_per_magnetic_atom": -16.1}, {"order": "the ground state's order (spins opposed in all of the Mo–Mo pairs at 3.64 Å and all at 7.16 Å)", "energy_meV_per_magnetic_atom": -12.6}, {"order": "spins opposed in all of the Mo–Mo pairs at 3.64 Å and none at 7.16 Å", "energy_meV_per_magnetic_atom": -11.5}, {"order": "spins opposed in all of the Mo–Nb pairs at 3.50 Å, none of the Mo–Mo pairs at 3.64 Å and none at 7.16 Å (0.2 μB on Nb and 0.3 μB on Mo)", "energy_meV_per_magnetic_atom": -5.8}, {"order": "parallel spins (0.2 μB on Mo)", "energy_meV_per_magnetic_atom": 0}]}, "ground_state": {"method": "r²SCAN+rVV10", "program": "dft", "energy_above_hull_meV_per_atom": 10}, "notes_on_the_results": {"notes": ["By their coarse meshes of k-points, the list's energies can be several meV off.", "Spins are opposed in all of the Mo–Mo pairs at 3.64 Å. The spins form alternating (1 1 −1) layers, 3.0 Å apart. DFT often gives a metal weak moments that the real one lacks, so this one's may not be real.", "This is the lowest state found from ten collinear starts. The list's distances and energies, per Mo, are from rougher runs with fewer k-points, on the structure relaxed from parallel spins. With the two compared states relaxed and with the full k-points, this state lies 13.8 meV per Mo below parallel spins. The order that is lowest in the list ends 0.1 meV per Mo above this one. The list leaves out further states, from −5.2 up.", "The ground state's bands, in r²SCAN+rVV10, touch or overlap only slightly, and that functional can close a real gap.", "Spin–orbit coupling takes the ground state's density of states at the Fermi level from 0.16 to 0.22 per eV per atom."]}}